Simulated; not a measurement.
{"formula": "Sr3NiIn3Ge2", "space_group": "P-62m", "property": "plasma frequency and Fermi velocity", "method": {"name": "r²SCAN", "program": "The DFT code and BoltzTraP2 26.3.1", "known_error": "In our tests on 28 metals, its plasma frequencies missed the measured ones by 13% in the median and were mostly too high, most of all in the magnets Fe and FeSn, at 1.7 and 2.6 times the measured."}, "notes": ["BoltzTraP2 interpolated the bands from 96 irreducible k-points. The sums over the Fermi surface are at 300 K, without spin–orbit coupling. The plasma frequency is Drude's, unscreened. All electrons are taken to have one mean free path λ, which isn't calculated. Correlations that make electrons heavier are left out."], "values": {"plasma_frequency_eV": 2.84, "rms_fermi_velocity_1e5_m_per_s": 4.68, "resistivity_times_mean_free_path_1e-16_ohm_m2": 31.4, "lowest_plasma_frequency_eV": 2.43, "highest_plasma_frequency_eV": 3.02, "resistivity_times_mean_free_path_along_best_axis_1e-16_ohm_m2": 29.1, "resistivity_times_mean_free_path_along_worst_axis_1e-16_ohm_m2": 37.5}, "structure": {"cell": {"a": 7.535, "c": 4.577}, "sites": [["Sr", "3f", 0.4128, 0, 0], ["Ni", "1a", 0, 0, 0], ["In", "3g", 0.7652, 0, 0.5], ["Ge", "2d", "1/3", "2/3", 0.5]], "relaxed_in": "r²SCAN", "starting_structure": "a guess, made by putting other elements into a known structure and scaling its cell"}, "ground_state": {"method": "r²SCAN", "program": "dft", "energy_above_hull_meV_per_atom": 103, "magnetic_order": "none"}, "notes_on_the_results": {"notes": ["The plasma frequency is 3.02 eV in the ab plane and 2.43 along c, with a root mean square of 2.84. On their own k-mesh, these sums have 0.35 states per eV and atom at the Fermi level.", "The resistivity times λ is 29.1 × 10⁻¹⁶ Ω m² in the ab plane and 37.5 along c, with a harmonic mean of 31.4."]}, "run_times": {"this_property": ["r²SCAN single point with band energies (9 atoms, 243 k-points, bands at 42 k-points): 24 s on 4 vCPUs (AMD EPYC).", "r²SCAN single point with band energies, 2 runs (9 atoms, 243 k-points): 12 s (bands at 96 k-points) and 21 s (bands at 320 k-points) on 16 vCPUs (AMD EPYC).", "BoltzTraP2, band interpolation and Boltzmann transport, 2 runs (9 atoms, 6 bands): 5 s (42 irreducible k-points) and 6 s (96 irreducible k-points) on 4 vCPUs (Intel Xeon).", "Together these used 11 vCPU-minutes."]}}